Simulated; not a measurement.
{"series": "Ordered monolayers: R = butyl; bare WC(0001), ending in W; 4.55 molecules per nm²", "what_changes": "the head", "about": "These values are gathered from the members' own records, and the series may have further members that aren't given here. A pair of members is compared in the methods that have both. The methods disagree on it if two put it in opposite orders, each by more than any stated margin, and it's otherwise too close to tell if one is within that margin. Signs are counted likewise. A percentage is null where the mean size is within the margin. Agreement between methods doesn't show that they're right.", "quantities": [{"quantity": "the energy of the equation, per molecule, in eV", "methods_and_checks": ["Plane-wave PAW DFT in VASP 6.6.1, at 0 K with no vibrations. rev-vdW-DF2 relaxed the structures, and r²SCAN+rVV10, optB88-vdW and BEEF-vdW are single points on those. These calculations missed our marks against measured monolayers, as their changes of work function are off by 69 to 87%, mostly too negative, and their energies are unchecked. A second, harder search of 55 random layers found a packing over 0.1 eV lower for 3 of them, by up to 0.3 eV (16%). It moved their changes of work function, which depend strongly on the packing, by about 0.14 eV (12%) on average, and by up to 1.6 eV."], "members": [{"member": "R–COOH → RCOO* + ½ H₂", "note": "A carboxylate has bent over, and binds through its carbon too, with two single C–O bonds. Its dipole is unlike the upright form's.", "rev-vdW-DF2": -2.32, "r²SCAN+rVV10": -2.32, "optB88-vdW": -2.43, "BEEF-vdW": -1.57}, {"member": "R–NH₂ → RNH₂*", "rev-vdW-DF2": -1.4, "r²SCAN+rVV10": -1.43, "optB88-vdW": -1.5, "BEEF-vdW": -1.05}, {"member": "R–PO(OH)₂ → RPO₃H* + ½ H₂", "rev-vdW-DF2": -3.18, "r²SCAN+rVV10": -3.25, "optB88-vdW": -3.41, "BEEF-vdW": -2.58}], "agreement": {"margin": 0.1, "all methods": {"on_each_member's_sign": {"agree": 3, "disagree": 0}, "on_each_pair's_order": {"agree": 3, "disagree": 0}}, "r²SCAN+rVV10 against rev-vdW-DF2": {"on_each_member's_sign": {"agree": 3, "disagree": 0}, "on_each_pair's_order": {"agree": 3, "disagree": 0}, "mean_difference": -0.0333, "mean_absolute_difference_as_percent_of_the_mean_size": 1.4, "mean_absolute_difference_in_changes_between_members_as_percent_of_their_mean_size": 3.9}, "optB88-vdW against rev-vdW-DF2": {"on_each_member's_sign": {"agree": 3, "disagree": 0}, "on_each_pair's_order": {"agree": 3, "disagree": 0}, "mean_difference": -0.147, "mean_absolute_difference_as_percent_of_the_mean_size": 6.4, "mean_absolute_difference_in_changes_between_members_as_percent_of_their_mean_size": 7.3}, "BEEF-vdW against rev-vdW-DF2": {"on_each_member's_sign": {"agree": 3, "disagree": 0}, "on_each_pair's_order": {"agree": 3, "disagree": 0}, "mean_difference": 0.567, "mean_absolute_difference_as_percent_of_the_mean_size": 24.6, "mean_absolute_difference_in_changes_between_members_as_percent_of_their_mean_size": 22.5}}}, {"quantity": "the change of work function, in eV", "methods_and_checks": ["Plane-wave PAW DFT in VASP 6.6.1, at 0 K with no vibrations. rev-vdW-DF2 relaxed the structures, and r²SCAN+rVV10, optB88-vdW and BEEF-vdW are single points on those. These calculations missed our marks against measured monolayers, as their changes of work function are off by 69 to 87%, mostly too negative, and their energies are unchecked. A second, harder search of 55 random layers found a packing over 0.1 eV lower for 3 of them, by up to 0.3 eV (16%). It moved their changes of work function, which depend strongly on the packing, by about 0.14 eV (12%) on average, and by up to 1.6 eV."], "members": [{"member": "R–COOH → RCOO* + ½ H₂", "note": "A carboxylate has bent over, and binds through its carbon too, with two single C–O bonds. Its dipole is unlike the upright form's.", "rev-vdW-DF2": -0.72, "r²SCAN+rVV10": -0.86, "optB88-vdW": -0.65, "BEEF-vdW": -0.6}, {"member": "R–NH₂ → RNH₂*", "rev-vdW-DF2": -2.76, "r²SCAN+rVV10": -2.93, "optB88-vdW": -2.78, "BEEF-vdW": -2.71}, {"member": "R–PO(OH)₂ → RPO₃H* + ½ H₂", "rev-vdW-DF2": -2.92, "r²SCAN+rVV10": -3.08, "optB88-vdW": -2.89, "BEEF-vdW": -2.81}], "agreement": {"margin": 0.3, "all methods": {"on_each_member's_sign": {"agree": 3, "disagree": 0}, "on_each_pair's_order": {"agree": 2, "disagree": 0, "too_close_to_tell": 1}}, "r²SCAN+rVV10 against rev-vdW-DF2": {"on_each_member's_sign": {"agree": 3, "disagree": 0}, "on_each_pair's_order": {"agree": 2, "disagree": 0, "too_close_to_tell": 1}, "mean_difference": -0.157, "mean_absolute_difference_as_percent_of_the_mean_size": 7.3, "mean_absolute_difference_in_changes_between_members_as_percent_of_their_mean_size": 1.4}, "optB88-vdW against rev-vdW-DF2": {"on_each_member's_sign": {"agree": 3, "disagree": 0}, "on_each_pair's_order": {"agree": 2, "disagree": 0, "too_close_to_tell": 1}, "mean_difference": 0.0267, "mean_absolute_difference_as_percent_of_the_mean_size": 1.9, "mean_absolute_difference_in_changes_between_members_as_percent_of_their_mean_size": 4.1}, "BEEF-vdW against rev-vdW-DF2": {"on_each_member's_sign": {"agree": 3, "disagree": 0}, "on_each_pair's_order": {"agree": 2, "disagree": 0, "too_close_to_tell": 1}, "mean_difference": 0.0933, "mean_absolute_difference_as_percent_of_the_mean_size": 4.4, "mean_absolute_difference_in_changes_between_members_as_percent_of_their_mean_size": 3.2}}}]}